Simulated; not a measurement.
{"reaction": "MoBr4 + Si2Cl6 → Mo(SiCl3)Br3 + SiBrCl3", "what": "Silylation in the gas: Br on Mo changes places with SiCl3 on the Si of Si2Cl6.", "about": "One reaction of two uncharged molecules in the gas. The first is a precursor for atomic layer or chemical vapour deposition, a fragment of one or the product of its earlier exchanges, and the other a co-reactant, etchant, by-product or radical that it may meet. Such reactions run where doses overlap, and are only analogues of those on a surface. The reaction was listed by rule, so the same pair may react faster in another way, and its molecules may never have been made. Each is taken as a monomer, though some, such as BH3 and many of Al's, dimerise. Formulas show which atoms are joined, and no multiple bonds.", "method": {"program": "PySCF 2.15.1, in Gaussian basis sets with density fitting. Elements beyond Kr have scalar-relativistic core potentials, and lighter ones no relativity.", "search": "The learned potential OrbMol-v2 searched each molecule's shapes, conformers and spins. It sought the path from random guesses with the bonds half made, and by drawing the free molecules together, and followed each saddle down on both sides. Isomers of one complex are taken to interconvert freely.", "structures": "The lowest few forms of each molecule and the lowest path's saddles were relaxed in ωB97X-D3(BJ), in def2-TZVP with def2-SVP on C and H. So were that path's intermediates, and the reactants' complex and the deepest one where the potential binds them by over 34 kJ/mol, in one whole spin. That functional also gave the harmonic vibrations (by finite differences), the dipoles, the Mayer bond orders and the Hirshfeld charges, whose free atoms are spherical, spin-restricted Hartree–Fock ones.", "energies": "Single points on those structures in def2-TZVPD, with no counterpoise correction. ωB97M-V is the main method, and each molecule has the spin that is lowest in it. Open shells are unrestricted, and so is a singlet saddle, pair's complex or molecule with a partly filled d shell, where ωB97X-D3(BJ) finds that lower. Those states were tested for stability only in that functional, from which the others start. The d⁰ molecules of Cr, Ru and Os were tested too, unless a doubt says otherwise, but are taken as open shells only where all four functionals prefer that by 8 kJ/mol or more, since exact exchange favours it. Other singlet molecules are restricted and untested. r²SCAN has no exact exchange, and usually puts barriers too low. Spin–orbit coupling is left out, but for the levels of free O, OH and halogen atoms, which are from separate first-order PBE0 runs in our DFT code.", "thermal_terms": "Ideal gases at 1 bar, of rigid rotors with unscaled harmonic vibrations, each in one conformer. The entropy of modes under about 100 cm⁻¹ is damped by Grimme's formula. All the methods share these terms.", "rates": "Transition-state theory from the free reactants over each saddle, with Eckart's tunnelling. That is in series with their meeting, as hard spheres 5 Å across, and with the products' parting, by detailed balance with such a meeting (or for a single product, with its falling apart at kT/h). They're forward rates, in the limit of high pressure, with any complex in a steady state. An error of 10 kJ/mol changes one eightfold at 300 °C. The shared entropies' error can be tenfold too, and isn't in the spread."}, "known_errors": ["Against measurements on small molecules, ωB97M-V missed three of our five marks. Its reaction enthalpies are off by 7 kJ/mol on average (8%) in 27 cases with no transition metal, which passed, and by 20 (24%) in 14 with one, which missed. Its 16 rates of abstraction are off threefold on average, which passed. Its 12 other rates are off twentyfold, and their changes between like cases by 106%, which missed. The worst are its only two of transition metals: Ti(NMe2)4 with NH3 is ten million times too slow, for no known reason, and Fe(CO)4 with H2, which changes spin, 20,000 times too fast. Its 20 activation energies are off by 7 kJ/mol (42%), which missed. In that order CCSD(T), which lacks that Ti case, is off by 6%, 16%, elevenfold, eightfold and 21%. Four more cases have no calculated rate. Nearly all the rates are of silanes and germanes, and none is of Mo, W, Ru, Rh or Ir, nor of an exchange between centres, a silylation, an addition to an oxo or a transfer of O.", "In 47 random cases with a rate, most of them small, a separate search from other random starts gave one over ten times higher in 1 (2%), by 300,000 times, and over ten times lower in 2.", "DFT refines only the potential's lowest saddle for a stage, unless that fails. "], "molecules": {"MoBr4": {"spin": "triplet", "other_spins_over_it_kJ_mol": {"singlet, as one determinant that mixes spins (⟨S²⟩ is 1.00 in ωB97M-V), so the pure spin's gap can be twice this": {"ωB97M-V": 33.7, "PW6B95-D3(BJ)": 31.6, "PBE0-D3(BJ)": 34.6, "r²SCAN-D4": 41.5}}, "reacting_bonds": ["Mo–Br 2.36 Å, order 1.17"], "charges_e": ["Mo +0.49"], "dipole_D": 0.0, "symmetry_number": 12}, "Si2Cl6": {"spin": "singlet", "reacting_bonds": ["Si–Si 2.31 Å, order 0.90"], "charges_e": ["Si +0.24"], "dipole_D": 0.0, "symmetry_number": 6}, "Mo(SiCl3)Br3": {"spin": "triplet", "other_spins_over_it_kJ_mol": {"singlet, as one determinant that mixes spins (⟨S²⟩ is 1.00 in ωB97M-V), so the pure spin's gap can be twice this": {"ωB97M-V": 37.3, "PW6B95-D3(BJ)": 31.7, "PBE0-D3(BJ)": 33.9, "r²SCAN-D4": 36.0}}, "reacting_bonds": ["Mo–Si 2.43 Å, order 1.02"], "charges_e": ["Mo +0.41"], "dipole_D": 2.17, "symmetry_number": 3}, "SiBrCl3": {"spin": "singlet", "reacting_bonds": ["Si–Br 2.18 Å, order 1.25"], "charges_e": ["Si +0.32"], "dipole_D": 0.09, "symmetry_number": 3}}, "reaction_enthalpy_at_298_K_kJ_mol": {"ωB97M-V": -12.0, "PW6B95-D3(BJ)": -0.5, "PBE0-D3(BJ)": 0.8, "r²SCAN-D4": 7.0, "range": "19.0 kJ/mol, of values near zero", "signs": "differ"}, "of_which_zero_point_kJ_mol": 0.3, "reaction_entropy_at_298_K_J_mol_K": 8.3, "ωB97M-V_reaction_free_energy_at_1_bar_kJ_mol": {"100 °C": -15.3, "200 °C": -16.5, "300 °C": -17.7, "400 °C": -19.0}, "paths": [{"whole_spin": "triplet", "tries": 192, "path": "The lowest found. A lower one may exist.", "stages": [{"saddle_between": "the reactants' complex and the products' complex, by descents in DFT", "imaginary_mode_cm-1": "41i", "enthalpy_over_the_free_reactants_at_298_K_kJ_mol": {"ωB97M-V": 171.8, "PW6B95-D3(BJ)": 139.1, "PBE0-D3(BJ)": 158.4, "r²SCAN-D4": 173.2, "range": "34.1 kJ/mol, 21% of their mean size", "signs": "agree"}, "of_which_zero_point_kJ_mol": 2.6, "entropy_at_298_K_J_mol_K": -200.1, "parting": ["Mo–Br 2.42 Å, order 1.09", "Si–Si 2.81 Å, order 0.31"], "forming": ["Mo–Si 2.58 Å, order 0.61", "Si–Br 2.96 Å, order 0.18"], "other_bonds_between_the_two": ["Mo–Cl 2.56 Å, order 0.49", "Mo–Si 2.75 Å, order 0.50"], "charge_on_the_first_reactants_atoms_e": -0.07, "spin_on_them": 1.82, "structure_Å": "Mo 0.00 0.00 0.00; Br -1.23 -0.10 2.13; Br -0.57 2.30 -0.47; Br 2.14 0.55 0.93; Br 0.41 -0.41 -2.34; Cl 0.73 -2.44 0.27; Si -1.32 -2.20 -0.19; Cl -2.14 -3.30 1.29; Cl -1.69 -3.12 -1.95; Si -2.68 0.23 -0.58; Cl -4.02 -1.32 -0.29; Cl -3.63 1.70 0.44; Cl -2.83 0.60 -2.56"}], "lowest_complexes_found": [{"what": "the reactants' complex", "enthalpy_over_the_free_reactants_at_298_K_kJ_mol": {"ωB97M-V": -14.9, "PW6B95-D3(BJ)": -19.6, "PBE0-D3(BJ)": -17.0, "r²SCAN-D4": -9.2, "range": "10.4 kJ/mol, 69% of their mean size", "signs": "agree"}, "entropy_at_298_K_J_mol_K": -149.0, "parting": ["Mo–Br 2.36 Å, order 1.16", "Si–Si 2.31 Å, order 0.90"], "forming": ["Mo–Si 4.99 Å, order 0.00", "Si–Br 4.29 Å, order 0.00"], "charge_on_the_first_reactants_atoms_e": -0.02, "spin_on_them": 2.0}]}], "rates": {"°C": [100, 200, 300, 400], "log10_rate_constant_cm3_per_molecule_and_s": {"ωB97M-V": [-40.9, -35.5, -32.0, -29.5], "PW6B95-D3(BJ)": [-36.3, -31.9, -29.0, -26.9], "PBE0-D3(BJ)": [-39.0, -34.0, -30.8, -28.4], "r²SCAN-D4": [-41.1, -35.7, -32.1, -29.6], "range": [4.8, 3.8, 3.1, 2.7]}, "ωB97M-V_log10_chance_per_collision": [-31.1, -25.8, -22.3, -19.8], "ωB97M-V_limited_at_300_°C_by": "a saddle", "ωB97M-V_tunnelling_factor_at_the_highest_saddle": [1.0, 1.0, 1.0, 1.0]}, "run_times": ["search over shapes, conformers and spins, with the learned potential OrbMol-v2, 4 runs (5 to 8 atoms): 14 to 33 s each on 4 vCPUs (AMD EPYC, Intel Xeon).", "ωB97X-D3(BJ) relaxations and vibrations, and single points in four functionals, in PySCF, 2 runs (5 to 8 atoms): 6,673 to 14,604 s each on 16 vCPUs (AMD EPYC, Intel Xeon).", "ωB97X-D3(BJ) relaxations and vibrations, and single points in four functionals, in PySCF, 2 runs (5 to 8 atoms): 165 to 576 s each on 8 vCPUs (AMD EPYC).", "search for a reaction's path, with the learned potential OrbMol-v2, 2 runs (13 atoms): 184 to 768 s each on 16 vCPUs (AMD EPYC, Intel Xeon).", "ωB97X-D3(BJ) saddle search and vibrations, and single points in four functionals, in PySCF (13 atoms): 41,372 s on 32 vCPUs (AMD EPYC).", "ωB97X-D3(BJ) relaxation of a complex, its vibrations, and single points in four functionals, in PySCF (13 atoms): 11,227 s on 32 vCPUs (AMD EPYC)."]}